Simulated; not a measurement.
{"series": "Paramagnetic Au as an interstitial, at the charge +2, with S = 1/2", "what_changes": "the host or the site, and with them perhaps the atom that holds the spin", "about": "These values are gathered from the members' own records, and the series may have further members that aren't given here. A pair of members is compared in the methods that have both. The methods disagree on it if two put it in opposite orders, each by more than any stated margin, and it's otherwise too close to tell if one is within that margin. Signs are counted likewise. A percentage is null where the mean size is within the margin. Agreement between methods doesn't show that they're right.", "quantities": [{"quantity": "the isotropic hyperfine coupling of ¹⁹⁷Au, in MHz", "methods_and_checks": ["These are calculated by DFT in VASP, in HSE06, a dielectric-dependent PBE0, r²SCAN and PBEsol, all at HSE06's static structure, with no spin–orbit coupling. Even in the hybrids, a small isotropic part can be off by tens of per cent or more for that reason, as each record's tests on radicals show. Each cell has one k-point. For the same spin density a coupling goes as 1/S. Against measured couplings, HSE06's median error in size was 7% for nuclei other than transition-metal guests' own, which passed our check, and 39% for those, which missed it: d³ and d⁵ ions were too small, and the d⁷ and d⁸ ions of Co, Ni and Cu too large."], "members": [{"member": "Au_i(+2) in 4H-SiC", "note": "its own record has a further note. In PBEsol this coupling differs between the one k-point and a mesh by 170% of the larger.", "HSE06": -25.9, "DD-PBE0": -18.6, "r²SCAN": -30.0, "PBEsol": 4.25}, {"member": "Au_i(+2) in monoclinic HfO₂", "note": "never the lowest charge", "HSE06": -239.0, "DD-PBE0": -229.0, "r²SCAN": -212.0}, {"member": "Au_i(+2) in wurtzite GaN", "HSE06": -66.5, "DD-PBE0": -63.1, "r²SCAN": -65.0}, {"member": "Au_i(+2) in α-quartz SiO₂", "HSE06": 368.0, "DD-PBE0": 338.0, "r²SCAN": 394.0}]}, {"quantity": "the net spin in the space that is nearer to the guest than to any other atom, in electrons", "methods_and_checks": ["These are calculated by DFT in VASP, in HSE06, a dielectric-dependent PBE0, r²SCAN and PBEsol, all at HSE06's static structure, with no spin–orbit coupling. Even in the hybrids, a small isotropic part can be off by tens of per cent or more for that reason, as each record's tests on radicals show. Each cell has one k-point. For the same spin density a coupling goes as 1/S. Against measured couplings, HSE06's median error in size was 7% for nuclei other than transition-metal guests' own, which passed our check, and 39% for those, which missed it: d³ and d⁵ ions were too small, and the d⁷ and d⁸ ions of Co, Ni and Cu too large."], "members": [{"member": "Au_i(+2) in 4H-SiC", "note": "its own record has a further note", "HSE06": 0.167, "DD-PBE0": 0.165, "r²SCAN": 0.157, "PBEsol": 0.152}, {"member": "Au_i(+2) in monoclinic HfO₂", "note": "never the lowest charge", "HSE06": 0.451, "DD-PBE0": 0.449, "r²SCAN": 0.434, "PBEsol": 0.416}, {"member": "Au_i(+2) in wurtzite GaN", "HSE06": 0.101, "DD-PBE0": 0.106, "r²SCAN": 0.107, "PBEsol": 0.117}, {"member": "Au_i(+2) in α-quartz SiO₂", "HSE06": 0.605, "DD-PBE0": 0.665, "r²SCAN": 0.545, "PBEsol": 0.496}], "agreement": {"margin": 0.02, "all methods": {"on_each_member's_sign": {"agree": 4, "disagree": 0}, "on_each_pair's_order": {"agree": 6, "disagree": 0}}, "DD-PBE0 against HSE06": {"on_each_member's_sign": {"agree": 4, "disagree": 0}, "on_each_pair's_order": {"agree": 6, "disagree": 0}, "mean_difference": 0.0153, "mean_absolute_difference_as_percent_of_the_mean_size": 5.2, "mean_absolute_difference_in_changes_between_members_as_percent_of_their_mean_size": 10.7}, "r²SCAN against HSE06": {"on_each_member's_sign": {"agree": 4, "disagree": 0}, "on_each_pair's_order": {"agree": 6, "disagree": 0}, "mean_difference": -0.0202, "mean_absolute_difference_as_percent_of_the_mean_size": 7.0, "mean_absolute_difference_in_changes_between_members_as_percent_of_their_mean_size": 11.4}, "PBEsol against HSE06": {"on_each_member's_sign": {"agree": 4, "disagree": 0}, "on_each_pair's_order": {"agree": 6, "disagree": 0}, "mean_difference": -0.0358, "mean_absolute_difference_as_percent_of_the_mean_size": 13.2, "mean_absolute_difference_in_changes_between_members_as_percent_of_their_mean_size": 22.0}}}]}